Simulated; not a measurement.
{"material": "I-42d ZnSiAs₂(100) on P2₁2₁2₁ BaSiO₃(001)", "family": "junctions of semiconductors and insulators", "design": {"substrate": "BaSiO3", "film": "ZnSiAs2", "fit": 1}, "method": "One abrupt interface between two stoichiometric slabs in vacuum, at 0 K, with the film strained to the substrate. Indices are on the axes of each space group's standard setting. Each crystal was relaxed beforehand in r²SCAN+rVV10 in VASP. The learned potential PET-MAD ranked its faces and endings, and with D3 chose the arrangement, and but for magnetic metals and some other magnets set the film's thinning and inner displacements and each slab's far face, which DFT holds as they are. r²SCAN+rVV10 in our DFT code (PAW, 480 eV, dipole correction) relaxed up to 6 Å on each side of the interface, and the same atoms of each slab alone, for up to three pairs of endings. The values are those of the pair with the highest work of separation less the cost of its two cuts, which is the potential's less what the bare slabs gain in DFT. Band edges are those of the unstrained bulk crystals in HSE06, plus any spin–orbit shift from r²SCAN in VASP, lined up by the atoms' potentials in each slab's middle, and followed to the interface along any field there.", "check_against_measurements": {"summary": "The valence offsets were compared with published measurements on 103 pairs, whatever face was measured, and the conduction offsets on 40, many of them derived from measured gaps. They were 0.91 and 0.93 eV off (root mean square). Half of the valence offsets were within 0.38 eV, but 19 missed by over 1 eV, and the worst by 3.9 eV. Sorted afterwards, those with a face that is said to be made neutral by a partly filled plane, or with a warning of a field, did no better than predicting no change, and those with a gap of over 6 eV were about 1.2 eV off. The work and the dipole are unchecked. About a fifth of the library was added after this comparison: most of its magnets, ordered alloys and semimetals, every crystal of over 24 atoms, and those with Pr, Nd or a noble gas.", "properties": {"valence offset": {"bar": "missed, with a mean error in a change of 0.92 eV, against a bar of 0.35 and 1.76 for predicting no change", "least_change_taken_as_resolved": "0.95 eV"}, "conduction offset": {"bar": "missed, with a mean error in a change of 0.70 eV, against a bar of 0.35 and 1.42 for predicting no change", "least_change_taken_as_resolved": "0.95 eV"}}}, "warnings": ["Nothing tests how far the two crystals would react in time, or whether this interface could be grown. Other faces, endings or oxygen contents can give very different values."], "caution": "Some of these results are doubtful; see the notes after them.", "substrate": {"formula": "BaSiO3", "space_group": "P2_12_12_1", "lattice_lengths_A": [4.569, 5.577, 12.419], "face": "(001)", "cells_in_the_ending": 1, "outer_planes_before_relaxing": "O, Ba at 0.3 Å, SiO at 1.0 Å, O at 1.5 Å", "on_the_relaxed_bare_face": "each element's outermost atom lies at a depth of 0.0 Å for O, 0.3 Å for Ba and 1.1 Å for Si", "hse06_gap_eV": 6.46, "r2scan_rvv10_gap_without_spin_orbit_coupling_eV": 5.34, "spin_orbit_coupling_included": true, "bare_ionisation_energy_eV": 6.37, "bare_electron_affinity_eV": -0.09}, "film": {"formula": "ZnSiAs2", "space_group": "I-42d", "lattice_lengths_A": [5.592, 5.592, 10.902], "face": "(100)", "cells_in_the_ending": 1, "outer_planes_before_relaxing": "As₂, Zn₂Si₂ at 1.4 Å, As₄ at 2.8 Å (the cut goes through a plane of As₄, and leaves it partly filled, with As₂)", "on_the_relaxed_bare_face": "each element's outermost atom lies at a depth of 0.0 Å for As, 1.5 Å for Si and 1.6 Å for Zn", "note": "The lattice lengths are the unstrained crystal's, and the bare levels the strained film's.", "hse06_gap_eV": 1.69, "r2scan_rvv10_gap_without_spin_orbit_coupling_eV": 1.37, "spin_orbit_coupling_included": true, "bare_ionisation_energy_eV": 5.32, "bare_electron_affinity_eV": 3.63}, "fit": "2 cells of ZnSiAs₂(100) on 5 of BaSiO₃(001), with [010] along [010], in 127.4 Å² and 278 atoms; the film is strained by +4.8% and −0.3% in the plane and −1.9% along its normal", "values": {"valence_offset_eV": 3.06, "conduction_offset_eV": -1.7, "work_of_separation_J_per_m2": 0.34, "shortest_distance_across_A": 1.93, "interface_dipole_eV": 2.02, "alignment": "straddling (type I), with the lower conduction edge in ZnSiAs₂ and the higher valence edge in ZnSiAs₂"}, "standard_errors": {}, "definitions": {"valence_offset_eV": "The film's valence edge less the substrate's.", "conduction_offset_eV": "The film's conduction edge less the substrate's.", "work_of_separation_J_per_m2": "The energy to part the interface into two relaxed slabs, with the film still strained.", "shortest_distance_across_A": "The shortest distance between an atom of the substrate and one of the film.", "interface_dipole_eV": "How far joining raises the film's levels against the substrate's, from where a common vacuum level puts them."}, "search": ["the learned potential PET-MAD, with D3's dispersion, relaxed 32 placings, and has a work of separation of 0.36 J/m² for this one", "BaSiO₃ ends, before relaxing and in one cell of its face, in O, Ba at 0.3 Å, SiO at 1.0 Å, O at 1.5 Å", "ZnSiAs₂ ends, before relaxing and in one cell of its face, in As₂, Zn₂Si₂ at 1.4 Å, As₄ at 2.8 Å (the cut goes through a plane of As₄, and leaves it partly filled, with As₂)"], "other_endings": [], "bonding": "shortest distance across 1.93 Å (As–O, the film's atom first); contacts within 1.17 times their covalent radii and 0.7 Å of both atoms' shortest: As–O 0.8 per nm² at 1.93 Å, Zn–O 0.8 per nm² at 1.96 Å, As–Ba 3.1 per nm² at 3.12–3.63 Å, Zn–Ba 0.8 per nm² at 3.91 Å", "structure": {"cell_A": [[0.0, 5.577, 0.0], [-22.847, 0.0, 0.0], [0.0, 0.0, 53.76]], "symbols": "O Ba O Si O O Si O Ba O O Ba O Si O O Si O Ba O O Ba O Si O O Si O Ba O O Ba O Si O O Si O Ba O O Ba O Si O O Si O Ba O O Ba O Si O O Si O Ba O O Ba O Si O O Si O Ba O O Ba O Si O O Si O Ba O O Ba O Si O O Si O Ba O O Ba O Si O O Si O Ba O O Ba O Si O O Si O Ba O O Ba O Si O O Si O Ba O O Ba O Si O O Si O Ba O O Ba O Si O O Si O Ba O O Ba O Si O O Si O Ba O As As Zn Zn Si Si As As As As Zn Zn Si Si As As As As Zn Zn Si Si As As As As Zn Zn Si Si As As As As Zn Zn Si Si As As As As Zn Zn Si Si As As As As Zn Zn Si Si As As As As Zn Zn Si Si As As As As Zn Zn Si Si As As As As Zn Zn Si Si As As As As Zn Zn Si Si As As As As Zn Zn Si Si As As As As Zn Zn Si Si As As As As Zn Zn Si Si As As As As Zn Zn Si Si As As As As Zn Zn Si Si As As", "substrate_atoms": 150, "positions_from_the_learned_potential_A": [[-14.8, 2.27, 6.62], [-17.02, 3.79, 6.91], [-14.81, 5.15, 7.41], [-14.51, 1.13, 7.68], [-17.44, 1.17, 8.06], [-15.15, 1.52, 9.19], [-16.78, 1.66, 9.51], [-17.07, 3.23, 9.7], [-14.73, 4.53, 10.36], [-17.12, 0.66, 10.71], [-14.87, 3.43, 12.74], [-17.22, 1.76, 13.07], [-14.88, 0.45, 13.66], [-15.18, 4.47, 13.92], [-16.8, 4.36, 14.29], [-14.52, 4.01, 15.38], [-17.46, 3.89, 15.75], [-17.16, 2.34, 16.01], [-14.94, 1.03, 16.6], [-17.15, 4.94, 16.92], [-14.95, 2.04, 19.0], [-17.0, 3.81, 19.27], [-14.78, 5.06, 20.03], [-14.51, 1.06, 20.18], [-17.48, 1.15, 20.66], [-15.14, 1.53, 21.66], [-16.74, 1.74, 22.03], [-17.01, 3.31, 22.15], [-14.54, 4.52, 22.82], [-17.05, 0.79, 23.3], [-10.24, 2.27, 6.62], [-12.45, 3.79, 6.91], [-10.24, 5.15, 7.41], [-9.94, 1.13, 7.68], [-12.87, 1.17, 8.06], [-10.58, 1.52, 9.19], [-12.21, 1.66, 9.51], [-12.5, 3.23, 9.7], [-10.16, 4.53, 10.36], [-12.55, 0.66, 10.71], [-10.3, 3.43, 12.74], [-12.65, 1.76, 13.07], [-10.31, 0.45, 13.66], [-10.61, 4.47, 13.92], [-12.23, 4.36, 14.29], [-9.95, 4.01, 15.38], [-12.89, 3.89, 15.75], [-12.59, 2.34, 16.01], [-10.37, 1.03, 16.6], [-12.58, 4.94, 16.92], [-10.24, 2.16, 18.92], [-12.42, 3.79, 19.25], [-10.25, 5.12, 19.78], [-9.9, 1.09, 20.05], [-12.88, 1.25, 20.42], [-10.56, 1.52, 21.52], [-12.18, 1.61, 21.91], [-12.48, 3.16, 22.18], [-10.09, 4.46, 22.6], [-12.54, 0.48, 22.97], [-5.67, 2.27, 6.62], [-7.88, 3.79, 6.91], [-5.67, 5.15, 7.41], [-5.37, 1.13, 7.68], [-8.3, 1.17, 8.06], [-6.01, 1.52, 9.19], [-7.64, 1.66, 9.51], [-7.93, 3.23, 9.7], [-5.59, 4.53, 10.36], [-7.98, 0.66, 10.71], [-5.73, 3.43, 12.74], [-8.08, 1.76, 13.07], [-5.74, 0.45, 13.66], [-6.04, 4.47, 13.92], [-7.66, 4.36, 14.29], [-5.38, 4.01, 15.38], [-8.33, 3.89, 15.75], [-8.03, 2.34, 16.01], [-5.8, 1.03, 16.6], [-8.01, 4.94, 16.92], [-5.57, 2.09, 18.94], [-7.84, 3.79, 19.24], [-5.59, 5.07, 19.85], [-5.28, 1.04, 20.12], [-8.26, 1.13, 20.35], [-5.97, 1.49, 21.55], [-7.62, 1.59, 21.84], [-7.92, 3.16, 21.98], [-5.72, 4.5, 22.85], [-7.93, 0.49, 22.94], [-1.1, 2.27, 6.62], [-3.31, 3.79, 6.91], [-1.1, 5.15, 7.41], [-0.8, 1.13, 7.68], [-3.73, 1.17, 8.06], [-1.44, 1.52, 9.19], [-3.07, 1.66, 9.51], [-3.36, 3.23, 9.7], [-1.02, 4.53, 10.36], [-3.41, 0.66, 10.71], [-1.16, 3.43, 12.74], [-3.52, 1.76, 13.07], [-1.17, 0.45, 13.66], [-1.47, 4.47, 13.92], [-3.09, 4.36, 14.29], [-0.81, 4.01, 15.38], [-3.76, 3.89, 15.75], [-3.46, 2.34, 16.01], [-1.23, 1.03, 16.6], [-3.44, 4.94, 16.92], [-1.01, 1.99, 19.08], [-3.34, 3.75, 19.28], [-1.1, 5.01, 20.12], [-0.79, 1.0, 20.31], [-3.66, 1.17, 20.5], [-1.46, 1.52, 21.75], [-3.13, 1.54, 22.05], [-3.46, 3.08, 22.34], [-1.27, 4.35, 22.86], [-3.44, 0.39, 23.09], [-19.37, 2.27, 6.62], [-21.59, 3.79, 6.91], [-19.38, 5.15, 7.41], [-19.08, 1.13, 7.68], [-22.01, 1.17, 8.06], [-19.72, 1.52, 9.19], [-21.34, 1.66, 9.51], [-21.64, 3.23, 9.7], [-19.3, 4.53, 10.36], [-21.69, 0.66, 10.71], [-19.44, 3.43, 12.74], [-21.79, 1.76, 13.07], [-19.45, 0.45, 13.66], [-19.75, 4.47, 13.92], [-21.37, 4.36, 14.29], [-19.09, 4.01, 15.38], [-22.03, 3.89, 15.75], [-21.73, 2.34, 16.01], [-19.51, 1.03, 16.6], [-21.72, 4.94, 16.92], [-19.38, 2.16, 19.06], [-21.65, 3.78, 19.29], [-19.41, 5.15, 19.94], [-19.08, 1.11, 20.22], [-22.02, 1.07, 20.74], [-19.75, 1.58, 21.7], [-21.36, 1.73, 22.09], [-21.69, 3.28, 22.21], [-19.26, 4.52, 22.62], [-21.6, 0.74, 23.39], [-15.61, 0.85, 47.14], [-2.4, 2.7, 47.0], [-21.75, 5.42, 45.41], [-17.33, 1.57, 45.54], [-3.41, 4.65, 45.67], [-0.74, 1.54, 45.55], [-2.2, 0.39, 44.11], [-22.28, 3.21, 44.4], [-16.51, 3.51, 44.39], [-19.38, 0.54, 44.46], [-3.69, 1.98, 42.98], [-0.7, 4.63, 42.86], [-20.73, 1.97, 43.04], [-17.97, 4.76, 43.01], [-19.33, 3.32, 41.67], [-16.49, 0.48, 41.61], [-22.18, 0.6, 41.61], [-2.2, 3.32, 41.55], [-20.76, 4.71, 40.23], [-17.91, 1.93, 40.23], [-3.63, 4.72, 40.24], [-0.77, 1.93, 40.24], [-2.2, 0.54, 38.93], [-22.2, 3.26, 38.86], [-16.47, 3.39, 38.86], [-19.34, 0.53, 38.81], [-3.63, 1.92, 37.49], [-0.77, 4.72, 37.49], [-20.76, 1.93, 37.5], [-17.91, 4.72, 37.5], [-19.33, 3.32, 36.19], [-16.49, 0.48, 36.12], [-22.18, 0.6, 36.12], [-2.2, 3.32, 36.07], [-20.76, 4.71, 34.75], [-17.91, 1.93, 34.75], [-3.63, 4.72, 34.76], [-0.77, 1.93, 34.76], [-2.2, 0.54, 33.44], [-22.2, 3.26, 33.38], [-16.47, 3.39, 33.38], [-19.34, 0.53, 33.33], [-3.63, 1.92, 32.01], [-0.77, 4.72, 32.01], [-20.76, 1.93, 32.02], [-17.91, 4.72, 32.01], [-19.32, 3.29, 30.7], [-16.44, 0.45, 30.61], [-22.27, 0.63, 30.62], [-2.19, 3.31, 30.57], [-20.84, 4.67, 29.38], [-17.81, 1.96, 29.18], [-3.59, 4.65, 29.21], [-0.86, 1.92, 29.18], [-2.3, 0.51, 27.77], [-22.21, 3.23, 27.84], [-16.35, 3.36, 27.71], [-19.42, 0.44, 28.02], [-17.55, 1.09, 25.16], [-0.3, 5.1, 26.58], [-20.63, 1.89, 26.59], [-17.91, 4.81, 26.64], [-19.04, 3.09, 25.39], [-22.38, 1.35, 25.03], [-4.19, 0.85, 47.14], [-13.82, 2.7, 47.0], [-10.33, 5.42, 45.41], [-5.9, 1.57, 45.54], [-14.83, 4.65, 45.67], [-12.17, 1.54, 45.55], [-13.62, 0.39, 44.11], [-10.85, 3.21, 44.4], [-5.09, 3.51, 44.39], [-7.96, 0.54, 44.46], [-15.12, 1.98, 42.98], [-12.12, 4.63, 42.86], [-9.31, 1.97, 43.04], [-6.55, 4.76, 43.01], [-7.91, 3.32, 41.67], [-5.07, 0.48, 41.61], [-10.76, 0.6, 41.61], [-13.62, 3.32, 41.55], [-9.34, 4.71, 40.23], [-6.48, 1.93, 40.23], [-15.05, 4.72, 40.24], [-12.19, 1.93, 40.24], [-13.62, 0.54, 38.93], [-10.78, 3.26, 38.86], [-5.04, 3.39, 38.86], [-7.91, 0.53, 38.81], [-15.05, 1.92, 37.49], [-12.2, 4.72, 37.49], [-9.34, 1.93, 37.5], [-6.48, 4.72, 37.5], [-7.91, 3.32, 36.19], [-5.07, 0.48, 36.12], [-10.76, 0.6, 36.12], [-13.62, 3.32, 36.07], [-9.34, 4.71, 34.75], [-6.48, 1.93, 34.75], [-15.05, 4.72, 34.76], [-12.19, 1.93, 34.76], [-13.62, 0.54, 33.44], [-10.78, 3.26, 33.38], [-5.04, 3.39, 33.38], [-7.91, 0.53, 33.33], [-15.05, 1.92, 32.01], [-12.2, 4.72, 32.01], [-9.34, 1.93, 32.02], [-6.48, 4.72, 32.01], [-7.92, 3.37, 30.75], [-4.96, 0.41, 30.67], [-10.81, 0.61, 30.7], [-13.63, 3.34, 30.6], [-9.44, 4.69, 29.35], [-6.35, 2.03, 29.5], [-15.02, 4.67, 29.18], [-12.29, 1.86, 29.31], [-13.72, 0.66, 27.84], [-10.81, 3.14, 27.98], [-5.14, 3.42, 27.87], [-7.87, 0.7, 28.29], [-4.6, 1.24, 26.82], [-11.77, 5.09, 26.97], [-9.11, 2.01, 26.78], [-6.44, 5.14, 26.81], [-8.15, 3.97, 25.48], [-9.96, 0.22, 25.48]], "relaxed_positions_A": [[-14.8, 2.27, 6.62], [-17.02, 3.79, 6.91], [-14.81, 5.15, 7.41], [-14.51, 1.13, 7.68], [-17.44, 1.17, 8.06], [-15.15, 1.52, 9.19], [-16.78, 1.66, 9.51], [-17.07, 3.23, 9.7], [-14.73, 4.53, 10.36], [-17.12, 0.66, 10.71], [-14.87, 3.43, 12.74], [-17.22, 1.76, 13.07], [-14.88, 0.45, 13.66], [-15.18, 4.47, 13.92], [-16.8, 4.36, 14.29], [-14.52, 4.01, 15.38], [-17.46, 3.89, 15.75], [-17.16, 2.34, 16.01], [-14.94, 1.03, 16.6], [-17.15, 4.94, 16.92], [-14.94, 2.05, 18.98], [-16.99, 3.81, 19.28], [-14.79, 5.07, 19.99], [-14.51, 1.06, 20.16], [-17.48, 1.15, 20.64], [-15.14, 1.53, 21.64], [-16.74, 1.75, 22.01], [-17.01, 3.32, 22.12], [-14.57, 4.52, 22.9], [-17.05, 0.8, 23.28], [-10.24, 2.27, 6.62], [-12.45, 3.79, 6.91], [-10.24, 5.15, 7.41], [-9.94, 1.13, 7.68], [-12.87, 1.17, 8.06], [-10.58, 1.52, 9.19], [-12.21, 1.66, 9.51], [-12.5, 3.23, 9.7], [-10.16, 4.53, 10.36], [-12.55, 0.66, 10.71], [-10.3, 3.43, 12.74], [-12.65, 1.76, 13.07], [-10.31, 0.45, 13.66], [-10.61, 4.47, 13.92], [-12.23, 4.36, 14.29], [-9.95, 4.01, 15.38], [-12.89, 3.89, 15.75], [-12.59, 2.34, 16.01], [-10.37, 1.03, 16.6], [-12.58, 4.94, 16.92], [-10.24, 2.17, 18.9], [-12.44, 3.8, 19.27], [-10.24, 5.13, 19.75], [-9.9, 1.1, 20.04], [-12.88, 1.24, 20.39], [-10.56, 1.54, 21.5], [-12.19, 1.6, 21.89], [-12.5, 3.15, 22.17], [-10.11, 4.44, 22.59], [-12.53, 0.45, 22.92], [-5.67, 2.27, 6.62], [-7.88, 3.79, 6.91], [-5.67, 5.15, 7.41], [-5.37, 1.13, 7.68], [-8.3, 1.17, 8.06], [-6.01, 1.52, 9.19], [-7.64, 1.66, 9.51], [-7.93, 3.23, 9.7], [-5.59, 4.53, 10.36], [-7.98, 0.66, 10.71], [-5.73, 3.43, 12.74], [-8.08, 1.76, 13.07], [-5.74, 0.45, 13.66], [-6.04, 4.47, 13.92], [-7.66, 4.36, 14.29], [-5.38, 4.01, 15.38], [-8.33, 3.89, 15.75], [-8.03, 2.34, 16.01], [-5.8, 1.03, 16.6], [-8.01, 4.94, 16.92], [-5.57, 2.12, 18.93], [-7.85, 3.8, 19.25], [-5.59, 5.08, 19.79], [-5.28, 1.05, 20.09], [-8.26, 1.16, 20.33], [-5.97, 1.48, 21.53], [-7.62, 1.59, 21.82], [-7.9, 3.16, 21.98], [-5.73, 4.51, 22.87], [-7.93, 0.48, 22.9], [-1.1, 2.27, 6.62], [-3.31, 3.79, 6.91], [-1.1, 5.15, 7.41], [-0.8, 1.13, 7.68], [-3.73, 1.17, 8.06], [-1.44, 1.52, 9.19], [-3.07, 1.66, 9.51], [-3.36, 3.23, 9.7], [-1.02, 4.53, 10.36], [-3.41, 0.66, 10.71], [-1.16, 3.43, 12.74], [-3.52, 1.76, 13.07], [-1.17, 0.45, 13.66], [-1.47, 4.47, 13.92], [-3.09, 4.36, 14.29], [-0.81, 4.01, 15.38], [-3.76, 3.89, 15.75], [-3.46, 2.34, 16.01], [-1.23, 1.03, 16.6], [-3.44, 4.94, 16.92], [-1.01, 2.0, 19.05], [-3.34, 3.76, 19.3], [-1.1, 5.02, 20.1], [-0.79, 1.01, 20.29], [-3.67, 1.17, 20.48], [-1.46, 1.54, 21.72], [-3.13, 1.56, 22.02], [-3.45, 3.11, 22.28], [-1.25, 4.38, 22.86], [-3.44, 0.42, 23.07], [-19.37, 2.27, 6.62], [-21.59, 3.79, 6.91], [-19.38, 5.15, 7.41], [-19.08, 1.13, 7.68], [-22.01, 1.17, 8.06], [-19.72, 1.52, 9.19], [-21.34, 1.66, 9.51], [-21.64, 3.23, 9.7], [-19.3, 4.53, 10.36], [-21.69, 0.66, 10.71], [-19.44, 3.43, 12.74], [-21.79, 1.76, 13.07], [-19.45, 0.45, 13.66], [-19.75, 4.47, 13.92], [-21.37, 4.36, 14.29], [-19.09, 4.01, 15.38], [-22.03, 3.89, 15.75], [-21.73, 2.34, 16.01], [-19.51, 1.03, 16.6], [-21.72, 4.94, 16.92], [-19.38, 2.16, 19.04], [-21.64, 3.78, 19.3], [-19.41, 5.15, 19.92], [-19.08, 1.11, 20.2], [-22.02, 1.09, 20.72], [-19.75, 1.58, 21.68], [-21.35, 1.75, 22.07], [-21.68, 3.3, 22.2], [-19.26, 4.55, 22.64], [-21.61, 0.75, 23.37], [-15.6, 0.84, 47.13], [-2.39, 2.69, 46.99], [-21.74, 5.41, 45.41], [-17.32, 1.56, 45.54], [-3.39, 4.65, 45.67], [-0.73, 1.53, 45.54], [-2.19, 0.38, 44.1], [-22.26, 3.2, 44.39], [-16.5, 3.5, 44.39], [-19.37, 0.53, 44.46], [-3.68, 1.97, 42.97], [-0.69, 4.62, 42.86], [-20.72, 1.96, 43.04], [-17.96, 4.75, 43.0], [-19.32, 3.31, 41.66], [-16.48, 0.47, 41.6], [-22.17, 0.59, 41.6], [-2.19, 3.31, 41.54], [-20.75, 4.7, 40.23], [-17.9, 1.92, 40.23], [-3.61, 4.71, 40.23], [-0.76, 1.92, 40.23], [-2.19, 0.53, 38.92], [-22.19, 3.26, 38.86], [-16.46, 3.38, 38.86], [-19.32, 0.53, 38.8], [-3.61, 1.92, 37.49], [-0.76, 4.71, 37.48], [-20.75, 1.92, 37.49], [-17.89, 4.71, 37.49], [-19.32, 3.31, 36.18], [-16.48, 0.47, 36.12], [-22.17, 0.59, 36.12], [-2.19, 3.31, 36.06], [-20.75, 4.7, 34.75], [-17.9, 1.92, 34.74], [-3.61, 4.71, 34.75], [-0.76, 1.92, 34.75], [-2.19, 0.53, 33.44], [-22.19, 3.26, 33.38], [-16.46, 3.38, 33.38], [-19.32, 0.53, 33.32], [-3.61, 1.92, 32.0], [-0.76, 4.71, 32.0], [-20.75, 1.92, 32.01], [-17.89, 4.71, 32.01], [-19.29, 3.26, 30.69], [-16.44, 0.44, 30.59], [-22.25, 0.62, 30.61], [-2.18, 3.3, 30.56], [-20.81, 4.65, 29.39], [-17.77, 1.97, 29.14], [-3.56, 4.64, 29.2], [-0.84, 1.92, 29.18], [-2.28, 0.52, 27.78], [-22.2, 3.23, 27.84], [-16.32, 3.37, 27.65], [-19.41, 0.43, 28.0], [-17.59, 1.09, 25.13], [-0.3, 5.09, 26.59], [-20.65, 1.87, 26.6], [-17.92, 4.78, 26.6], [-19.09, 3.07, 25.38], [-22.41, 1.36, 25.02], [-4.18, 0.84, 47.13], [-13.81, 2.69, 46.99], [-10.32, 5.41, 45.41], [-5.89, 1.56, 45.54], [-14.82, 4.65, 45.67], [-12.15, 1.53, 45.54], [-13.61, 0.38, 44.1], [-10.84, 3.2, 44.39], [-5.07, 3.5, 44.39], [-7.95, 0.53, 44.46], [-15.11, 1.97, 42.97], [-12.11, 4.62, 42.86], [-9.3, 1.96, 43.04], [-6.54, 4.75, 43.0], [-7.9, 3.31, 41.66], [-5.05, 0.47, 41.6], [-10.74, 0.59, 41.6], [-13.61, 3.31, 41.54], [-9.33, 4.7, 40.23], [-6.47, 1.92, 40.23], [-15.04, 4.71, 40.23], [-12.18, 1.92, 40.23], [-13.61, 0.53, 38.92], [-10.77, 3.26, 38.86], [-5.03, 3.38, 38.86], [-7.9, 0.53, 38.8], [-15.04, 1.92, 37.49], [-12.18, 4.71, 37.48], [-9.33, 1.92, 37.49], [-6.47, 4.71, 37.49], [-7.9, 3.31, 36.18], [-5.05, 0.47, 36.12], [-10.74, 0.59, 36.12], [-13.61, 3.31, 36.06], [-9.33, 4.7, 34.75], [-6.47, 1.92, 34.74], [-15.04, 4.71, 34.75], [-12.18, 1.92, 34.75], [-13.61, 0.53, 33.44], [-10.77, 3.26, 33.38], [-5.03, 3.38, 33.38], [-7.9, 0.53, 33.32], [-15.04, 1.92, 32.0], [-12.18, 4.71, 32.0], [-9.33, 1.92, 32.01], [-6.47, 4.71, 32.01], [-7.9, 3.36, 30.74], [-4.95, 0.4, 30.65], [-10.79, 0.6, 30.68], [-13.62, 3.33, 30.58], [-9.4, 4.71, 29.33], [-6.3, 2.06, 29.48], [-15.0, 4.67, 29.16], [-12.27, 1.86, 29.3], [-13.68, 0.65, 27.83], [-10.79, 3.14, 27.99], [-5.09, 3.42, 27.84], [-7.82, 0.69, 28.28], [-4.57, 1.24, 26.79], [-11.69, 5.13, 27.03], [-9.08, 2.02, 26.81], [-6.41, 5.14, 26.79], [-8.16, 3.97, 25.5], [-9.94, 0.24, 25.5]], "largest_force_eV_per_A": 0.033}, "notes_on_the_results": {"known_limit": "Our DFT code often warns that a k-mesh, which is shifted off Γ, lacks the crystal's symmetry. For 107 bulk crystals with that warning, the HSE06 gaps were within 0.1 eV of VASP's. Its effect on the slabs is untested. ", "warnings": ["ZnSiAs₂'s bare levels, and so the dipole, are those of its partly filled plane, and may be far from a real surface's. So may the line-up, where the crystals hardly bond.", "The joined cell has rearranged, moving an atom of Zn in ZnSiAs₂ by 3.0 Å, and another search could end elsewhere.", "The crystals have begun to react or mix, and the values include that. These atoms have lost at least half of their shortest bonds to their own crystal, and are bonded to the other: 1 Zn of ZnSiAs₂ (from As to O).", "Alone, the slab of ZnSiAs₂ has rearranged, moving an atom of Zn by 1.3 Å. Its bare levels are that slab's, and the work is measured against it."]}, "run_times": ["structure search with the learned potential PET-MAD and D3 (278 atoms): 784 s on 16 vCPUs (AMD EPYC).", "r²SCAN+rVV10 potentials and edges of a bulk crystal in our DFT code, 2 runs (8 to 20 atoms): 8 to 14 s each on 16 vCPUs (AMD EPYC).", "HSE06 band edges of a bulk crystal in our DFT code, 2 runs (8 to 20 atoms): 12 to 18 s each on 16 vCPUs (AMD EPYC, Intel Xeon).", "r²SCAN+rVV10 relaxation of a slab in our DFT code (278 atoms): 1,933 s on 60 vCPUs (Intel Xeon).", "r²SCAN+rVV10 single point of a slab in our DFT code (278 atoms): 383 s on 60 vCPUs (Intel Xeon).", "r²SCAN+rVV10 relaxation of a slab in our DFT code, 2 runs (128 to 150 atoms): 508 to 627 s each on 16 vCPUs (Intel Xeon).", "r²SCAN+rVV10 single point of a slab in our DFT code, 2 runs (128 to 150 atoms): 145 to 291 s each on 16 vCPUs (Intel Xeon)."]}